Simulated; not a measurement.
{"material": "Fm-3m HfN(100) on Pnma AgTe(100)", "family": "metals on semiconductors and insulators", "design": {"substrate": "AgTe", "film": "HfN", "fit": 1}, "method": "Our DFT code. r²SCAN+rVV10 with PAW at 480 eV and a dipole correction, on two stoichiometric slabs that meet at one interface, in vacuum. A metal's slab is about 12 Å thick, and another's about 18 to 22 Å, or less in the densest crystals. The learned potential PET-MAD, with D3, thins the strained film, relaxes each slab's far face, and searches the placings of a few stored endings. It moves a magnetic metal, and some other magnets, only as a whole, and those thin as a usual metal does. For up to three pairs of endings, DFT then relaxes up to 6 Å on each side of the interface, with the rest of the film rigid, and the same atoms of each slab alone. The values are those of the pair with the highest work of separation less the cost of its two cuts, which is the potential's less what the bare slabs gain in DFT. Band edges are the unstrained bulk crystals' in HSE06, plus spin–orbit shifts from r²SCAN in VASP where an element is as heavy as Cu (in a magnet, only with Se, Br, Te or I). They are lined up by the atoms' potentials in each slab's middle, and followed to the interface along any field there. Where a metal's carriers enter r²SCAN's own bands, they are read just behind the relaxed atoms. The crystals were relaxed once beforehand in VASP's r²SCAN+rVV10, and PET-MAD ranked their faces.", "check_against_measurements": {"summary": "The barriers were compared with published measurements on 249 pairs, whatever face was measured and with a pair's two barriers related by its measured gap, and were 0.45 eV off for electrons and 0.53 for holes (root mean square), with the largest misses on wide gaps. Their differences between two substrates under one metal beat predicting none, though for electrons only narrowly without the gaps of over 5 eV, but those between two metals on one substrate didn't: they were 0.44 eV off against 0.38, though 70% of those measured at 0.2 eV or more had the right sign. The works were compared with those of 62 pairs, mostly from liquid drops on ceramics or glass and then raised by 28% (the median by which the solid metals' calculated surface energies exceed their liquids' measured surface tensions), and were 0.76 J/m² too high on average, most of all on nitrides, SiC and diamond, and their differences were worse than predicting none (1.04 against 0.54 J/m²). The dipole is unchecked. Where two metals' barriers were calculated to differ by 0.65 eV or more, the measured difference was typically a third of that, so a ranking of metals is the calculation's, and may not hold in real contacts. The 25 electron barriers that were calculated at 0.6 eV or less, with 1.5 eV or more for holes, were 0.5 eV too low on average. About a fifth of the library was added after this comparison: most of its magnets, ordered alloys and semimetals, every crystal of over 24 atoms, and those with Pr, Nd or a noble gas. Eleven electron barriers with those metals, seven of them Cr's, were then 0.77 eV off, or 0.43 without Cr on BN, which was 2.2 eV too low. Three more were stopped unfinished.", "properties": {"electron barrier": {"bar": "missed, with an error in a change of substrate of 0.63 eV, against a bar of 0.40 and 1.31 for predicting no change", "least_change_taken_as_resolved": "0.65 eV"}, "hole barrier": {"bar": "missed, with an error in a change of substrate of 0.80 eV, against a bar of 0.40 and 1.71 for predicting no change", "least_change_taken_as_resolved": "0.8 eV"}}, "failed": {"a barrier's change between two metals on one substrate": "an error of 0.44 eV, against a bar of 0.40 and 0.38 for predicting no change", "work of separation": "an error in a change of 1.04 J/m², against a bar of 0.45 and 0.54 for predicting no change"}}, "known_limit": "Against measurements of liquid metals on crystals with a gap, this method's works of separation did worse than predicting no change. They are those of ideal, clean faces, and can be many times the measured ones, above all on diamond, SiC and nitrides.", "no_result": "The band edges of bulk AgTe couldn't be calculated, so no DFT was run on the interface. The electrons did not reach self-consistency.", "run_times": ["structure search with the learned potential PET-MAD and D3 (96 atoms): 212 s on 16 vCPUs (AMD EPYC).", "r²SCAN+rVV10 potentials and edges of a bulk crystal in our DFT code (32 atoms): 20 s on 16 vCPUs (AMD EPYC).", "HSE06 band edges of a bulk crystal in our DFT code (32 atoms): 47 s on 60 vCPUs (Intel Xeon).", "a step, with no result: 2,082 s on 16 vCPUs (Intel Xeon)."]}